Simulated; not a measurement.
{"formula": "BaGa4Sb2O12", "space_group": "I4/m", "property": "phonon spectrum", "method": {"name": "harmonic phonons by finite displacements in r²SCAN", "program": "The DFT code for the forces and phonopy 4.13 for the interpolation, with our own scripts for the force constants and sums", "known_error": "In our tests of r²SCAN on insulators without moments, the highest optical frequency at Γ, without any longitudinal shift, was typically 1.3% from the measured one (91 crystals) and the entropy at 298 K 1.2% (62), with nine in ten within about 6 and 4%, but one soft polar mode was 30% too low."}, "notes": ["The force constants are from frozen waves at 4 distinct wavevectors, on a superlattice that is at least 16 Å across.", "The LO–TO splitting is from Born charges and ε∞ found by perturbation theory with r²SCAN.", "The sums over the modes are given whether or not the crystal survives to each temperature, and leave out anharmonicity and thermal expansion.", "An instability between the calculated wavevectors could be missed, as could a weak one to a uniform strain.", "The Debye temperature is that of a Debye spectrum with the same mean frequency, and can lie far from the usual one, which rests on the sound waves.", "The dispersion's lines are in the reciprocal axes of the conventional cell, and run from Γ up to the wave that doubles the primitive cell. A point with * is interpolated, which is least sure for the lowest branches, and can make a real mode imaginary. At ζ = 0 the longitudinal modes have their shift for that direction. Only the lowest and the highest modes are listed, and … stands for the rest.", "Wavevectors q are in the reciprocal axes of the conventional cell.", "The values leave out spin–orbit coupling.", "The remaining notes are on the crystal's structure and ground state.", "The gap in r²SCAN is typically 20 to 30% too narrow, by our tests."], "values": {"has_imaginary_modes": false, "highest_frequency_cm-1": 791, "optical_frequencies_at_gamma_cm-1": [57, 71, 71, 81, 81, 87, 117, 125, 129, 135, 139, 144, 146, 146, 149, 149, 149, 159, 160, 160, 167, 180, 186, 216, 216, 227, 227, 241, 241, 245, 246, 250, 250, 254, 254, 254, 268, 268, 277, 285, 286, 286, 288, 292, 298, 302, 304, 306, 306, 320, 331, 333, 356, 362, 364, 376, 376, 396, 396, 396, 396, 400, 415, 415, 415, 433, 438, 445, 446, 471, 478, 481, 481, 486, 486, 501, 501, 505, 522, 526, 526, 535, 542, 549, 549, 557, 572, 581, 589, 589, 593, 598, 598, 608, 614, 620, 620, 630, 655, 679, 686, 697, 713, 715, 715, 731, 731, 739, 748, 748, 786], "frequencies_at_zone_boundary_cm-1": {"q = (1/2, 1/2, 0)": [52, 55, 59, 65, 73, 80, 83, 85, 99, 112, 123, 129, 138, 139, 140, 144, 144, 145, 158, 159, 163, 165, 165, 179, 179, 182, 189, 224, 229, 236, 241, 243, 243, 246, 249, 255, 256, 258, 262, 264, 274, 275, 282, 284, 288, 291, 293, 296, 300, 307, 310, 320, 322, 322, 323, 358, 361, 362, 377, 381, 387, 390, 392, 404, 406, 409, 413, 418, 443, 450, 451, 463, 467, 475, 485, 486, 498, 500, 504, 508, 513, 523, 537, 540, 540, 546, 560, 561, 563, 566, 567, 581, 585, 600, 602, 604, 606, 627, 628, 638, 644, 649, 676, 686, 696, 709, 716, 719, 723, 737, 745, 747, 779, 791], "q = (0, 0, 1)": [52, 61, 61, 76, 78, 78, 83, 90, 101, 101, 127, 127, 131, 142, 154, 154, 155, 155, 155, 172, 180, 181, 186, 186, 188, 188, 189, 189, 189, 211, 239, 244, 247, 251, 256, 256, 262, 262, 271, 271, 272, 272, 272, 288, 292, 292, 300, 300, 305, 309, 313, 313, 316, 320, 320, 356, 362, 362, 371, 384, 388, 392, 401, 403, 403, 417, 418, 433, 445, 445, 450, 450, 473, 480, 490, 490, 491, 495, 495, 502, 508, 528, 538, 542, 542, 547, 551, 551, 568, 568, 570, 586, 602, 602, 611, 611, 612, 616, 618, 618, 654, 655, 677, 685, 706, 712, 712, 718, 725, 725, 753, 759, 774, 774], "q = (1/2, 0, 1/2)": [59, 61, 70, 70, 75, 81, 90, 92, 97, 98, 117, 118, 138, 143, 155, 156, 158, 159, 162, 165, 170, 171, 179, 180, 185, 201, 203, 207, 208, 217, 217, 226, 238, 240, 247, 248, 252, 257, 259, 263, 264, 266, 270, 277, 284, 285, 292, 296, 310, 316, 320, 324, 339, 340, 351, 354, 360, 364, 371, 373, 384, 387, 400, 402, 409, 414, 421, 422, 433, 444, 462, 463, 465, 469, 476, 480, 493, 497, 511, 511, 524, 525, 537, 537, 541, 546, 557, 563, 567, 579, 580, 581, 588, 594, 594, 600, 617, 619, 624, 627, 653, 660, 679, 679, 704, 706, 710, 710, 734, 742, 748, 764, 767, 770]}, "dispersion_cm-1": {"(ζ, 0, 0)": {"ζ = 0": [0, 0, 0, 57, 71, 71, 81, 87, 100, 117, 125, 129, 135, 139, 144, 146, 146, 149, "…", 731, 735, 739, 748, 786, 786], "ζ = 1/2*": [47, 48, 62, 66, 74, 76, 81, 85, 99, 112, 113, 126, 131, 142, 143, "…", 730, 747, 752, 779, 783], "ζ = 1": [52, 61, 61, 76, 78, 78, 83, 90, 101, 101, 127, 127, 131, 142, 154, 154, 155, 155, 155, 172, 180, "…", 718, 725, 725, 753, 759, 774, 774]}, "(ζ, ζ, 0)": {"ζ = 0": [0, 0, 0, 57, 71, 71, 81, 87, 100, 117, 125, 129, 135, 139, 144, 146, 146, 149, "…", 731, 735, 739, 748, 786, 786], "ζ = 1/4*": [26, 38, 59, 68, 69, 72, 78, 86, 95, 118, 119, 125, 132, 141, 143, "…", 736, 742, 748, 781, 790], "ζ = 1/2": [52, 55, 59, 65, 73, 80, 83, 85, 99, 112, 123, 129, 138, 139, 140, "…", 737, 745, 747, 779, 791]}, "(0, 0, ζ)": {"ζ = 0": [0, 0, 0, 62, 71, 71, 81, 81, 87, 117, 125, 129, 135, 139, 144, 146, 146, 149, 149, 149, 159, "…", 731, 731, 732, 739, 748, 748, 786], "ζ = 1/2*": [54, 54, 64, 75, 75, 81, 89, 89, 93, 107, 129, 130, 130, 144, 147, 153, 158, 159, 160, 160, "…", 717, 732, 732, 752, 761, 761, 772], "ζ = 1": [52, 61, 61, 76, 78, 78, 83, 90, 101, 101, 127, 127, 131, 142, 154, 154, 155, 155, 155, 172, 180, "…", 718, 725, 725, 753, 759, 774, 774]}}, "density_of_states": {"bin_width_cm-1": 40, "percent_of_modes": [0, 5, 5, 7, 7, 5, 10, 7, 4, 6, 5, 5, 5, 6, 6, 5, 3, 4, 3, 2]}, "mean_frequency_cm-1": 381, "mean_frequency_by_element_cm-1": {"Ba": 77, "Ga": 239, "Sb": 246, "O": 476}, "debye_temperature_of_the_mean_frequency_K": 731, "widest_gap_cm-1": 12, "branch_groups": [{"branches": 102, "range_cm-1": [0, 664], "kinetic_energy_percent": {"O": 59, "Ga": 23, "Sb": 11}}, {"branches": 2, "range_cm-1": [676, 686], "kinetic_energy_percent": {"O": 96}}, {"branches": 10, "range_cm-1": [696, 791], "kinetic_energy_percent": {"O": 96}}], "zero_point_energy_meV_per_atom": 70.8, "vibrational_free_energy_meV_per_atom": {"50 K": 71, "100 K": 69, "200 K": 61, "298 K": 46, "600 K": -36, "1000 K": -199}, "vibrational_entropy_J_per_K_mol_atoms": {"50 K": 1.2, "100 K": 4.3, "200 K": 11.6, "298 K": 18.1, "600 K": 32.8, "1000 K": 44.9}, "isochoric_heat_capacity_J_per_K_mol_atoms": {"50 K": 2.5, "100 K": 7.0, "200 K": 14.3, "298 K": 18.5, "600 K": 22.9, "1000 K": 24.2}, "isochoric_specific_heat_at_298_K_J_per_g_K": 0.412, "mean_on_site_force_constant_N_per_m": {"Ba": 60, "Ga": 285, "Sb": 611, "O": 241}, "rms_displacement_along_one_axis_at_298_K_Å": {"Ba": 0.106, "Ga": 0.064, "Sb": 0.056, "O": 0.075}, "rms_displacement_along_one_axis_at_0_K_Å": {"Ba": 0.042, "Ga": 0.035, "Sb": 0.028, "O": 0.052}, "rms_displacement_by_axis_at_298_K_Å": {"Ba": {"c": 0.109, "perpendicular to c": 0.104}, "Ga": {"c": 0.056, "perpendicular to c": 0.067}, "Sb": {"c": 0.049, "perpendicular to c": 0.06}, "O": {"c": 0.066, "perpendicular to c": 0.078}}}, "structure": {"cell": {"a": 10.071, "c": 9.047}, "sites": [["Ba", "4e", 0, 0, 0.2174], ["Ga", "16i", 0.1496, 0.3361, 0.1656], ["Sb", "8h", 0.166, 0.6511, 0], ["O", "8h", 0.1516, 0.197, 0], ["O", "8h", 0.1592, 0.4576, 0], ["O", "16i", 0.0411, 0.6695, 0.168], ["O", "16i", 0.1533, 0.2012, 0.3351]], "relaxed_in": "r²SCAN", "starting_structure": "a guess, made by putting other elements into another crystal's structure, and relaxing or resizing it with learned potentials"}, "ground_state": {"method": "r²SCAN", "program": "dft", "energy_above_hull_meV_per_atom": 0, "magnetic_order": "none"}, "notes_on_the_results": {"notes": ["The optical frequencies at Γ are without the shift of the longitudinal modes, which takes none above the highest.", "The zone's boundary is listed only where a wave doubles the cell. The softest mode there has 98% of its kinetic energy on Ba, and moves the atoms mostly along c. Ba moves furthest."]}, "run_times": {"this_property": ["r²SCAN single point (38 atoms, 32 k-points): 27 s on 4 vCPUs (AMD EPYC).", "r²SCAN single point, 138 runs: from 12 s (38 atoms, 32 k-points) to 70 s (76 atoms, 16 k-points) on 16 vCPUs, summing to 66 min.", "r²SCAN DFPT permittivity and Born charges with their ground state (38 atoms, 3×3×3 k-mesh, further k-points of its own for the field's response): 31 s on 16 vCPUs (AMD EPYC).", "phonopy, phonon spectrum and thermal properties from given force constants (38 atoms): 18 s on 4 vCPUs (Intel Xeon).", "phonopy, phonon density of states from given force constants (38 atoms): 3 s on 4 vCPUs (Intel Xeon).", "phonopy, phonon dispersion from given force constants (38 atoms): 2 s on 4 vCPUs (Intel Xeon).", "Together these used 18 vCPU-hours."]}}